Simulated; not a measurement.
{"film": "amorphous Ga–Zn oxide (Ga:Zn = 1:2)", "defect": "two H in an oxygen vacancy", "series": "Pairs of H in oxygen vacancies in amorphous Ga–Zn oxide (Ga:Zn = 1:2), from site to site", "method": "Plane-wave PAW DFT in our DFT code, at the one k-point (¼, ¼, ¼) and at the film's own fixed lattice. r²SCAN found the structures, with the middle of a smooth cutoff at 330 eV in the searches and then at 540 eV. HSE06, DD-PBE0 and HISS are single points at those structures, at 510 eV. DD-PBE0 has 1/ε∞ = 0.302 of exact exchange, by the film's calculated ε∞, and HISS is a double range-separated hybrid. An even number of electrons was relaxed without spin, and then tested for a lower magnetic state in r²SCAN, but in the hybrids only at saddles with a narrow gap. \"HSE06, relaxed\" is no single point, but has each structure converged again in HSE06. At each charge DFT relaxed starting structures about the site, and for a full shell that stayed there a learned potential proposed more. The lowest form at the site was taken, which needn't be the lowest in the cell. Where hops were searched, it then settled, step by step, into any lower minimum that it reaches with its electrons kept, either over less than 0.2 eV or, if that minimum is no hop away, by a way no higher than its lowest hop. Values are for the settled form unless they say otherwise. At charge 0 only forms with both H on metals were searched, and others may lie lower. At +2, which was searched less widely, the pair is H₂, or one H on metal with a hydroxyl near it. A hop moves an O or H by over 1.5 Å to another site, or changes what an H is bonded to. It keeps any trapped electrons at every minimum and saddle on its way, and in r²SCAN has a barrier back of at least 0.15 eV. Its barrier is r²SCAN's highest saddle over the start, with no zero-point energy or correction for images. Where it has several, those within 0.1 eV of that one were tested too, and some lower ones, as where its prefactor is large. Its rate adds the waiting time over any of them that lengthens the wait by a quarter or more in some method. An untested one may still be the slowest. A rate is along that one way, and counts no time in any minimum but the start. A hop's end may fall further. A single hop may be undone, so these aren't the activation energies of diffusion. Climbing-image nudged elastic bands (NEBs) ran towards the likeliest neighbouring minima. A saddle was sought at each hump, and any that converged was relaxed down both sides, until saddles, or NEBs with no hump, joined the two ends, or a few rounds had run. The lowest hops found are given, with each sort of end in turn. Rates are from harmonic transition-state theory with quantum modes and no thermal expansion, times Skodje and Truhlar's tunnelling factor for a parabolic barrier. A prefactor is one saddle's rate divided by exp(−barrier/kT), so it includes the zero-point energy, which the barrier leaves out. Every method's rate has r²SCAN's prefactor, in which any other mode within 15 cm⁻¹ of zero counts as 15. The modes are the whole cell's, at the lower cutoff. Structures and charges are r²SCAN's. In, Ga and Zn count as bonded to O within 2.65, 2.35 and 2.5 Å, and to H within 2.45, 2.2 and 2.25. A bond to O is broken or made if it passes that by 0.15 Å on both sides. Coordinates are in Å from the O, the vacant site, the H or the middle of two H.", "film's_making": "The film is modelled by 7 cubic, periodic and stoichiometric cells of 156 atoms, with no surface and no hydrogen of their own. A learned potential cooled each from a melt, at 30 K/ps from 1,900 to 700 K, at no pressure. Most compositions were cooled more slowly, but those like this one then tend to crystallise. 1 more of this film's cells was dropped for beginning to crystallise. r²SCAN relaxed the cells to zero pressure, though a cube keeps a shear stress of about 1 GPa, and aged them: it put a vacancy (neutral, and +2) or a proton at each O, or a hydride beside each metal atom, relaxed, undid that and relaxed again, and kept any form that was over 0.04 eV lower with no O–O or metal–metal bond. A wider search can still find lower ones. A sputtered or ALD film isn't made so, and its structure may differ.", "known_errors": "At 34 sites r²SCAN's search was repeated with twice the effort and another seed. Of their 50 lowest barriers, 37 stayed within 0.05 eV. The rest moved by a median of 24%, and three several-fold, mostly as the defect began in another form. At the full cutoff and with opposite finite differences, 12 hops' r²SCAN prefactors moved by 0.08 of a decade (root mean square; 20%), but the harmonic approximation itself wasn't tested. Converged again in cells eight times as large, in r²SCAN at the lower cutoff, 61 barriers moved by 0.10 eV (root mean square; 12% of their mean), and most where the defect rearranges the film widely. Nine more had saddles whose filled level lay over r²SCAN's conduction edge or within 0.3 eV of it, and at least four of those ionised. Even with their electrons kept at the defect, the nine fell by 25% on average (17% in HSE06 at those structures), and two by over 75%. At the same structures, 31 r²SCAN barriers differed in VASP by 0.05 eV (root mean square; 6%). Against the RPA at the same structures, 36 barriers of defects with H were on average 12% lower in r²SCAN, and 7 to 8% in HSE06 and DD-PBE0, while HISS's scattered by 12%. For 24 of bare vacancies, the root mean square difference was 5% in HSE06 and DD-PBE0, 10% in r²SCAN and 14% in HISS.", "lab_check": "We found no measured barrier or rate that is known to be this defect's, so these values are unchecked. Models of films' anneals and transistors' drift that were built on like calculations have missed their tests against measurements.", "cell": {"atoms": "Ga24 Zn48 O84", "side_Å": 12.54, "film's_density_g/cm³": 5.14}, "site": "cell 6, site 126 (GaZn3), an O that was chosen at random, apart from its cell's others", "charges": [{"charge": "0", "start": {"vacant_O_site_in_the_perfect_film": {"its_metals_(and_how_many_O_each_has)": "Ga at 1.85 Å (4 O), Zn at 1.97 Å (4 O), Zn at 2.02 Å (4 O), Zn at 2.12 Å (5 O)", "Bader_charge_e": -1.29, "electron's_potential_energy_over_the_mean_at_O_eV": 0.36}, "hydrogen_is": "two H on metals", "hydrogen": [{"nearest_O_Å": 2.621, "its_metals": "Zn at 1.66 Å (3 O), Zn at 1.69 Å (3 O)", "other_H_Å": 2.509, "Bader_charge_e": -0.4}, {"nearest_O_Å": 2.536, "its_metals": "Ga at 1.57 Å (3 O), Zn at 1.99 Å (3 O)", "other_H_Å": 2.509, "Bader_charge_e": -0.44}]}, "search": "31 relaxations at neighbouring places, 28 NEBs and 36 saddles", "hops": [{"hop": "H moves among the metals", "saddles_on_the_way": 1, "H_moves_Å": [0.08, 1.94], "film's_change": {"furthest_move": "O by 1.76 Å", "move_over_0.5_Å": "3 O, 4 Zn and 1 Ga", "bonds_broken": "1 Ga–O and 4 Zn–O", "bonds_made": "6 Zn–O"}, "saddle": {"its_unstable_mode_moves_most": "O", "hydrogen": [{"nearest_O_Å": 2.661, "its_metals": "Zn at 1.68 Å (3 O), Zn at 1.69 Å (3 O)", "other_H_Å": 4.021, "Bader_charge_e": -0.4}, {"nearest_O_Å": 2.679, "its_metals": "Ga at 1.55 Å (2 O), Zn at 2.22 Å (3 O)", "other_H_Å": 4.021, "Bader_charge_e": -0.35}], "moving_O's_metals": "Zn at 1.94 Å (5 O), Zn at 1.96 Å (4 O), Zn at 2.04 Å (4 O)", "atoms_within_3.5_Å_of_the_moving_O_xyz": "O 0.00 0.00 0.00; Zn 1.62 0.22 1.04; Zn -0.11 0.21 -1.94; Zn -0.90 1.83 0.07; Ga -0.71 -2.48 0.48; H -1.47 -1.63 1.54; O 2.78 -1.09 -0.18; Zn -1.47 0.32 2.59; O -2.37 1.43 -1.16; O 0.37 0.32 3.13; O 1.39 -0.80 -2.80; O -1.70 2.07 1.81; O -0.76 -2.98 -1.26; O 1.85 2.33 1.54; O 0.03 3.42 -0.47", "imaginary_wavenumber_cm⁻¹": 68}, "end": {"hydrogen_is": "two H on metals", "hydrogen": [{"nearest_O_Å": 2.699, "its_metals": "Zn at 1.68 Å (3 O), Zn at 1.69 Å (3 O)", "other_H_Å": 4.149, "Bader_charge_e": -0.4}, {"nearest_O_Å": 2.751, "its_metals": "Ga at 1.53 Å (2 O)", "other_H_Å": 4.149, "Bader_charge_e": -0.32}]}, "end_over_the_start_eV": {"r²SCAN": 0.49, "HSE06": 0.61, "DD-PBE0": 0.65, "HISS": 0.77, "HSE06, relaxed": 0.61}, "barrier_eV": {"r²SCAN": 0.68, "HSE06": 0.81, "DD-PBE0": 0.89, "HISS": 1.07, "HSE06, relaxed": 0.81}, "barrier's_range_across_methods": {"eV": 0.39, "percent_of_their_mean": 46}, "zero-point_change_eV": -0.09, "rates": {"100 °C": {"prefactor_THz": 120.0, "log10_of_the_rate_per_second": {"r²SCAN": 4.9, "HSE06": 3.1, "DD-PBE0": 2.1, "HISS": -0.4, "HSE06, relaxed": 3.1}, "range_in_decades": 5.3, "H's_rate_over_D's": 1.1}, "250 °C": {"prefactor_THz": 78.0, "log10_of_the_rate_per_second": {"r²SCAN": 7.3, "HSE06": 6.1, "DD-PBE0": 5.3, "HISS": 3.5, "HSE06, relaxed": 6.1}, "range_in_decades": 3.8, "H's_rate_over_D's": 1.1}, "400 °C": {"prefactor_THz": 64.0, "log10_of_the_rate_per_second": {"r²SCAN": 8.7, "HSE06": 7.7, "DD-PBE0": 7.2, "HISS": 5.8, "HSE06, relaxed": 7.7}, "range_in_decades": 2.9, "H's_rate_over_D's": 1.0}}}, {"hop": "from two H on metals to one H on metal and a hydroxyl", "saddles_on_the_way": 1, "H_moves_Å": [1.44, 0.16], "film's_change": {"furthest_move": "Zn by 0.36 Å"}, "saddle": {"its_unstable_mode_moves_most": "H", "hydrogen": [{"nearest_O_Å": 1.318, "next_O_Å": 3.02, "between_those_O_Å": 3.05, "nearest_O's_metals": "Ga at 1.94 Å (4 O), Zn at 1.99 Å (3 O), Zn at 2.01 Å (4 O)", "its_metals": "Zn at 1.99 Å (3 O), Zn at 2.18 Å (3 O)", "other_H_Å": 2.563, "Bader_charge_e": 0.13}, {"nearest_O_Å": 2.52, "its_metals": "Ga at 1.58 Å (3 O), Zn at 1.93 Å (3 O)", "other_H_Å": 2.563, "Bader_charge_e": -0.45}], "atoms_within_3.5_Å_of_the_moving_H_xyz": "H 0.00 0.00 0.00; O -0.78 0.61 -0.87; Zn 1.88 -0.55 0.33; Zn 0.14 -1.12 1.87; Ga -2.48 0.02 -0.14; H 1.32 2.19 0.12; Zn -0.43 2.55 -0.62; Zn -0.55 0.09 -2.80; O -2.51 0.38 1.63; O 2.43 -1.06 -1.47; O -2.59 -1.81 -0.51; O -0.23 -1.80 -2.85; Zn -1.14 -2.86 -1.42; O 2.09 -1.97 1.83; O -0.95 3.13 1.11; O -1.36 -2.29 2.26", "imaginary_wavenumber_cm⁻¹": 1324}, "end": {"hydrogen_is": "one H on metal and a hydroxyl", "hydrogen": [{"nearest_O_Å": 1.009, "next_O_Å": 3.09, "between_those_O_Å": 3.1, "nearest_O's_metals": "Ga at 2.01 Å (4 O), Zn at 2.05 Å (3 O), Zn at 2.06 Å (4 O)", "other_H_Å": 2.569, "Bader_charge_e": 0.52}, {"nearest_O_Å": 2.515, "its_metals": "Ga at 1.59 Å (3 O), Zn at 2.00 Å (3 O)", "other_H_Å": 2.569, "Bader_charge_e": -0.46}], "trapped_electrons": {"of_the_highest_filled_level": "Zn with 3 O has 19% (and gains 0.50 e), Zn with 3 O has 16% (and gains 0.50 e)", "closest_of_those_metals": "Zn–Zn at 2.37 Å, against 3.14 in the perfect film"}}, "end_over_the_start_eV": {"r²SCAN": 0.85, "HSE06": 0.89, "DD-PBE0": 0.99, "HISS": 1.22, "HSE06, relaxed": 0.89}, "barrier_eV": {"r²SCAN": 1.13, "HSE06": 1.2, "DD-PBE0": 1.3, "HISS": 1.5, "HSE06, relaxed": 1.2}, "barrier's_range_across_methods": {"eV": 0.38, "percent_of_their_mean": 30}, "zero-point_change_eV": -0.11, "rates": {"100 °C": {"prefactor_THz": 1400.0, "log10_of_the_rate_per_second": {"r²SCAN": -0.1, "HSE06": -1.1, "DD-PBE0": -2.4, "HISS": -5.2, "HSE06, relaxed": -1.1}, "range_in_decades": 5.1, "H's_rate_over_D's": 3.6}, "250 °C": {"prefactor_THz": 410.0, "log10_of_the_rate_per_second": {"r²SCAN": 3.8, "HSE06": 3.0, "DD-PBE0": 2.1, "HISS": 0.1, "HSE06, relaxed": 3.0}, "range_in_decades": 3.6, "H's_rate_over_D's": 2.3}, "400 °C": {"prefactor_THz": 250.0, "log10_of_the_rate_per_second": {"r²SCAN": 5.9, "HSE06": 5.4, "DD-PBE0": 4.7, "HISS": 3.1, "HSE06, relaxed": 5.4}, "range_in_decades": 2.8, "H's_rate_over_D's": 1.9}}}, {"hop": "from two H on metals to H₂", "saddles_on_the_way": 1, "H_moves_Å": [0.96, 2.34], "film's_change": {"furthest_move": "Zn by 0.92 Å", "move_over_0.5_Å": "4 Zn", "bonds_broken": "3 Zn–O", "bonds_made": "3 Zn–O"}, "saddle": {"its_unstable_mode_moves_most": "H", "hydrogen": [{"nearest_O_Å": 2.777, "its_metals": "Zn at 1.76 Å (3 O)", "other_H_Å": 0.972, "Bader_charge_e": -0.27}, {"nearest_O_Å": 2.628, "its_metals": "Zn at 1.95 Å (3 O), Ga at 2.14 Å (3 O)", "other_H_Å": 0.972, "Bader_charge_e": -0.03}], "atoms_within_3.5_Å_of_the_moving_H_xyz": "H 0.00 0.00 0.00; H -0.34 -0.78 0.47; Zn -1.01 1.42 -0.88; Ga 1.53 1.20 -0.90; O 2.62 -0.17 -0.12; O -2.12 -0.05 -1.61; Zn -0.65 -2.12 1.56; Zn 1.76 -2.06 -0.18; Zn -0.31 1.97 1.95; O 1.24 0.98 2.47; O -1.86 2.18 0.67; O 1.31 -1.97 -2.01; O 1.10 -2.97 1.38; Zn 2.99 0.57 1.67", "imaginary_wavenumber_cm⁻¹": 281}, "end": {"hydrogen_is": "H₂", "hydrogen": [{"nearest_O_Å": 2.203, "its_metals": "Zn at 2.03 Å (3 O)", "other_H_Å": 0.764, "Bader_charge_e": 0.03}, {"nearest_O_Å": 2.803, "its_metals": "Zn at 2.06 Å (3 O)", "other_H_Å": 0.764, "Bader_charge_e": -0.04}], "trapped_electrons": {"of_the_highest_filled_level": "Ga with 3 O has 24% (and gains 0.76 e), Zn with 3 O has 17% (and gains 0.37 e)", "closest_of_those_metals": "Ga–Zn at 2.44 Å, against 3.20 in the perfect film"}}, "end_over_the_start_eV": {"r²SCAN": 1.14, "HSE06": 1.25, "DD-PBE0": 1.29, "HISS": 1.35, "HSE06, relaxed": 1.25}, "barrier_eV": {"r²SCAN": 1.38, "HSE06": 1.54, "DD-PBE0": 1.62, "HISS": 1.73, "HSE06, relaxed": 1.54}, "barrier's_range_across_methods": {"eV": 0.35, "percent_of_their_mean": 22}, "zero-point_change_eV": -0.08, "rates": {"100 °C": {"prefactor_THz": 12.0, "log10_of_the_rate_per_second": {"r²SCAN": -5.5, "HSE06": -7.8, "DD-PBE0": -8.8, "HISS": -10.2, "HSE06, relaxed": -7.7}, "range_in_decades": 4.7, "H's_rate_over_D's": 2.1}, "250 °C": {"prefactor_THz": 6.7, "log10_of_the_rate_per_second": {"r²SCAN": -0.4, "HSE06": -2.1, "DD-PBE0": -2.8, "HISS": -3.8, "HSE06, relaxed": -2.0}, "range_in_decades": 3.3, "H's_rate_over_D's": 1.6}, "400 °C": {"prefactor_THz": 5.1, "log10_of_the_rate_per_second": {"r²SCAN": 2.4, "HSE06": 1.1, "DD-PBE0": 0.6, "HISS": -0.2, "HSE06, relaxed": 1.2}, "range_in_decades": 2.6, "H's_rate_over_D's": 1.4}}}]}], "note_on_the_runs": "A run of rough relaxations has up to four, with the time of all and the steps of the longest.", "run_times": ["rough r²SCAN relaxations of a search, in our DFT code, 8 runs (157 atoms): 409 to 2,516 s each on 4 vCPUs (AMD EPYC, Intel Xeon).", "rough r²SCAN bands, with their saddles and descents, in our DFT code, 28 runs (157 atoms): 220 to 3,460 s each on 4 vCPUs (AMD EPYC, Intel Xeon).", "r²SCAN saddle search and single point, in our DFT code, 3 runs (157 atoms): 412 to 536 s each on 8 vCPUs (Intel Xeon).", "single points in HSE06, DD-PBE0, HISS, with the search for lower states, in our DFT code, 6 runs (157 atoms): 40 to 67 s each on one H100.", "HSE06 saddle search and single point, in our DFT code, 3 runs (157 atoms): 25 to 40 s each on one H100.", "r²SCAN relaxation and single point, in our DFT code, 3 runs (157 atoms): 324 to 741 s each on 8 vCPUs (Intel Xeon).", "HSE06 relaxation and single point, in our DFT code, 3 runs (157 atoms): 22 to 31 s each on one H100.", "the whole cell's rough r²SCAN force constants, by finite differences, in our DFT code, 4 runs (157 atoms): 159 to 188 s each on one H100."]}